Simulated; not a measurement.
{"material": "P-3m1 Nd₂O₃(0001) on P6₃/mmc MoSe₂(0001)", "family": "junctions of semiconductors and insulators", "design": {"substrate": "MoSe2", "film": "Nd2O3", "fit": 1}, "method": "One abrupt interface between two stoichiometric slabs in vacuum, at 0 K, with the film strained to the substrate. Indices are on the axes of each space group's standard setting. Each crystal was relaxed beforehand in r²SCAN+rVV10 in VASP. The learned potential PET-MAD ranked its faces and endings, and with D3 chose the arrangement, and but for magnetic metals and some other magnets set the film's thinning and inner displacements and each slab's far face, which DFT holds as they are. r²SCAN+rVV10 in our DFT code (PAW, 480 eV, dipole correction) relaxed up to 6 Å on each side of the interface, and the same atoms of each slab alone, for up to three pairs of endings. The values are those of the pair with the highest work of separation less the cost of its two cuts, which is the potential's less what the bare slabs gain in DFT. Band edges are those of the unstrained bulk crystals in HSE06, plus any spin–orbit shift from r²SCAN in VASP, lined up by the atoms' potentials in each slab's middle, and followed to the interface along any field there.", "check_against_measurements": {"summary": "The valence offsets were compared with published measurements on 103 pairs, whatever face was measured, and the conduction offsets on 40, many of them derived from measured gaps. They were 0.91 and 0.93 eV off (root mean square). Half of the valence offsets were within 0.38 eV, but 19 missed by over 1 eV, and the worst by 3.9 eV. Sorted afterwards, those with a face that is said to be made neutral by a partly filled plane, or with a warning of a field, did no better than predicting no change, and those with a gap of over 6 eV were about 1.2 eV off. The work and the dipole are unchecked. About a fifth of the library was added after this comparison: most of its magnets, ordered alloys and semimetals, every crystal of over 24 atoms, and those with Pr, Nd or a noble gas.", "properties": {"valence offset": {"bar": "missed, with a mean error in a change of 0.92 eV, against a bar of 0.35 and 1.76 for predicting no change", "least_change_taken_as_resolved": "0.95 eV"}, "conduction offset": {"bar": "missed, with a mean error in a change of 0.70 eV, against a bar of 0.35 and 1.42 for predicting no change", "least_change_taken_as_resolved": "0.95 eV"}}}, "warnings": ["The 4f electrons of Nd are held in the core, as for a trivalent atom, by pslibrary's PAW files with an added f projector that was set by agreement with VASP.", "In real Nd₂O₃, 4f levels can lie inside this gap, which may then be narrower by half an eV or more, and neither code has them.", "Nothing tests how far the two crystals would react in time, or whether this interface could be grown. Other faces, endings or oxygen contents can give very different values."], "substrate": {"formula": "MoSe2", "space_group": "P6_3/mmc", "lattice_lengths_A": [3.31, 3.31, 13.126], "face": "(0001)", "cells_in_the_ending": 1, "outer_planes_before_relaxing": "Se, Mo at 1.7 Å", "on_the_relaxed_bare_face": "each element's outermost atom lies at a depth of 0.0 Å for Se and 1.7 Å for Mo", "hse06_gap_eV": 1.4, "r2scan_rvv10_gap_without_spin_orbit_coupling_eV": 1.0, "spin_orbit_coupling_included": true, "bare_ionisation_energy_eV": 5.4, "bare_electron_affinity_eV": 4.0}, "film": {"formula": "Nd2O3", "space_group": "P-3m1", "lattice_lengths_A": [3.841, 3.841, 5.984], "face": "(0001)", "cells_in_the_ending": 1, "outer_planes_before_relaxing": "O, Nd at 0.6 Å, O at 2.1 Å", "on_the_relaxed_bare_face": "each element's outermost atom lies at a depth of 0.0 Å for O and 0.7 Å for Nd", "note": "The lattice lengths are the unstrained crystal's, and the bare levels the strained film's.", "hse06_gap_eV": 5.27, "r2scan_rvv10_gap_without_spin_orbit_coupling_eV": 4.22, "spin_orbit_coupling_included": true, "bare_ionisation_energy_eV": 6.81, "bare_electron_affinity_eV": 1.53}, "fit": "3 cells of Nd₂O₃(0001) on 4 of MoSe₂(0001), with [01-10] along [11-20], in 38.0 Å² and 108 atoms; the film is strained by −0.5% and −0.5% in the plane and +0.9% along its normal", "values": {"valence_offset_eV": -1.39, "conduction_offset_eV": 2.48, "work_of_separation_J_per_m2": 0.37, "shortest_distance_across_A": 3.11, "interface_dipole_eV": 0.02, "alignment": "straddling (type I), with the lower conduction edge in MoSe₂ and the higher valence edge in MoSe₂"}, "standard_errors": {}, "definitions": {"valence_offset_eV": "The film's valence edge less the substrate's.", "conduction_offset_eV": "The film's conduction edge less the substrate's.", "work_of_separation_J_per_m2": "The energy to part the interface into two relaxed slabs, with the film still strained.", "shortest_distance_across_A": "The shortest distance between an atom of the substrate and one of the film.", "interface_dipole_eV": "How far joining raises the film's levels against the substrate's, from where a common vacuum level puts them."}, "search": ["the learned potential PET-MAD, with D3's dispersion, relaxed 32 placings, and has a work of separation of 0.57 J/m² for this one", "MoSe₂ ends, before relaxing and in one cell of its face, in Se, Mo at 1.7 Å", "Nd₂O₃ ends, before relaxing and in one cell of its face, in O, Nd at 0.6 Å, O at 2.1 Å", "the potential has no spin, and was given La in place of Nd"], "other_endings": [], "bonding": "shortest distance across 3.11 Å (O–Se, the film's atom first); contacts within 1.17 times their covalent radii and 0.7 Å of both atoms' shortest: Nd–Se 5.3 per nm² at 3.71–3.73 Å", "structure": {"cell_A": [[6.62, 0.0, 0.0], [-3.31, 5.733, 0.0], [0.0, 0.0, 64.0]], "symbols": "Se Mo Se Se Mo Se Se Mo Se Se Mo Se Se Mo Se Se Mo Se Se Mo Se Se Mo Se Se Mo Se Se Mo Se Se Mo Se Se Mo Se Se Mo Se Se Mo Se Se Mo Se Se Mo Se O Nd O Nd O O Nd O Nd O O Nd O Nd O O Nd O Nd O O Nd O Nd O O Nd O Nd O O Nd O Nd O O Nd O Nd O O Nd O Nd O O Nd O Nd O O Nd O Nd O O Nd O Nd O", "substrate_atoms": 48, "positions_from_the_learned_potential_A": [[1.66, 0.96, 7.57], [0.0, 1.91, 9.22], [1.66, 0.95, 10.87], [0.0, 1.91, 14.16], [1.66, 0.96, 15.82], [0.0, 1.91, 17.48], [1.66, 0.96, 20.72], [0.0, 1.91, 22.38], [1.66, 0.96, 24.04], [-0.03, 1.9, 27.27], [1.63, 0.95, 28.93], [-0.05, 1.9, 30.56], [0.0, 3.82, 7.57], [-1.65, 4.78, 9.22], [0.0, 3.82, 10.87], [-1.66, 4.78, 14.16], [0.0, 3.82, 15.82], [-1.66, 4.78, 17.48], [0.0, 3.82, 20.72], [-1.66, 4.78, 22.38], [0.0, 3.82, 24.04], [-1.68, 4.77, 27.27], [-0.03, 3.81, 28.92], [-1.68, 4.78, 30.58], [4.97, 0.96, 7.57], [3.31, 1.91, 9.22], [4.97, 0.95, 10.87], [3.31, 1.91, 14.16], [4.96, 0.96, 15.82], [3.31, 1.91, 17.48], [4.96, 0.96, 20.72], [3.31, 1.91, 22.38], [4.96, 0.96, 24.04], [3.28, 1.9, 27.27], [4.93, 0.94, 28.92], [3.28, 1.9, 30.58], [3.31, 3.82, 7.57], [1.66, 4.78, 9.22], [3.31, 3.82, 10.87], [1.66, 4.78, 14.16], [3.31, 3.82, 15.82], [1.66, 4.78, 17.48], [3.31, 3.82, 20.72], [1.66, 4.78, 22.38], [3.31, 3.82, 24.04], [1.63, 4.76, 27.27], [3.29, 3.81, 28.93], [1.64, 4.75, 30.57], [5.01, 1.87, 56.43], [3.91, 3.78, 55.73], [-0.5, 3.79, 54.16], [5.01, 1.87, 52.61], [3.91, 3.79, 51.91], [5.01, 1.87, 50.11], [3.91, 3.78, 49.45], [-0.51, 3.78, 47.96], [5.01, 1.87, 46.46], [3.91, 3.79, 45.81], [5.01, 1.87, 44.07], [3.91, 3.78, 43.42], [-0.51, 3.78, 41.92], [5.01, 1.87, 40.43], [3.91, 3.79, 39.77], [5.03, 1.87, 37.98], [3.91, 3.78, 37.26], [-0.52, 3.82, 35.75], [4.99, 1.87, 34.14], [3.9, 3.78, 33.5], [1.7, 3.78, 56.43], [0.6, 5.7, 55.73], [2.81, 5.7, 54.16], [1.7, 3.78, 52.61], [0.6, 5.7, 51.91], [1.7, 3.78, 50.11], [0.6, 5.7, 49.45], [2.8, 5.7, 47.96], [1.7, 3.78, 46.46], [0.6, 5.7, 45.81], [1.7, 3.78, 44.07], [0.6, 5.7, 43.42], [2.8, 5.7, 41.92], [1.7, 3.78, 40.43], [0.6, 5.7, 39.77], [1.7, 3.78, 37.97], [0.6, 5.7, 37.26], [2.78, 5.67, 35.74], [1.71, 3.81, 34.16], [0.58, 5.7, 33.48], [-1.61, 5.7, 56.43], [0.6, 1.87, 55.73], [2.81, 1.88, 54.16], [-1.61, 5.69, 52.61], [0.6, 1.88, 51.91], [-1.61, 5.7, 50.11], [0.6, 1.87, 49.45], [2.8, 1.87, 47.96], [-1.61, 5.7, 46.46], [0.6, 1.87, 45.81], [-1.61, 5.7, 44.07], [0.6, 1.87, 43.42], [2.8, 1.87, 41.92], [-1.61, 5.7, 40.43], [0.6, 1.87, 39.77], [-1.62, 5.71, 37.97], [0.6, 1.87, 37.24], [2.86, 1.87, 35.76], [-1.6, 5.68, 34.16], [0.62, 1.88, 33.61]], "relaxed_positions_A": [[1.66, 0.96, 7.57], [0.0, 1.91, 9.22], [1.66, 0.95, 10.87], [0.0, 1.91, 14.16], [1.66, 0.96, 15.82], [0.0, 1.91, 17.48], [1.66, 0.96, 20.72], [0.0, 1.91, 22.38], [1.66, 0.96, 24.04], [0.01, 1.92, 27.29], [1.67, 0.97, 28.95], [0.01, 1.92, 30.59], [0.0, 3.82, 7.57], [-1.65, 4.78, 9.22], [0.0, 3.82, 10.87], [-1.66, 4.78, 14.16], [0.0, 3.82, 15.82], [-1.66, 4.78, 17.48], [0.0, 3.82, 20.72], [-1.66, 4.78, 22.38], [0.0, 3.82, 24.04], [-1.63, 4.8, 27.29], [0.02, 3.84, 28.95], [-1.63, 4.8, 30.61], [4.97, 0.96, 7.57], [3.31, 1.91, 9.22], [4.97, 0.95, 10.87], [3.31, 1.91, 14.16], [4.96, 0.96, 15.82], [3.31, 1.91, 17.48], [4.96, 0.96, 20.72], [3.31, 1.91, 22.38], [4.96, 0.96, 24.04], [3.33, 1.92, 27.29], [4.98, 0.96, 28.95], [3.33, 1.93, 30.61], [3.31, 3.82, 7.57], [1.66, 4.78, 9.22], [3.31, 3.82, 10.87], [1.66, 4.78, 14.16], [3.31, 3.82, 15.82], [1.66, 4.78, 17.48], [3.31, 3.82, 20.72], [1.66, 4.78, 22.38], [3.31, 3.82, 24.04], [1.68, 4.78, 27.29], [3.34, 3.83, 28.95], [1.69, 4.77, 30.61], [5.02, 1.88, 56.26], [3.92, 3.79, 55.56], [-0.49, 3.8, 53.99], [5.02, 1.88, 52.44], [3.92, 3.79, 51.74], [5.02, 1.88, 49.93], [3.92, 3.79, 49.28], [-0.49, 3.79, 47.79], [5.02, 1.88, 46.29], [3.92, 3.79, 45.64], [5.02, 1.88, 43.9], [3.92, 3.79, 43.24], [-0.49, 3.79, 41.75], [5.02, 1.88, 40.26], [3.92, 3.79, 39.6], [5.03, 1.88, 37.86], [3.92, 3.79, 37.21], [-0.51, 3.82, 35.72], [5.01, 1.88, 34.22], [3.92, 3.78, 33.56], [1.71, 3.79, 56.26], [0.61, 5.7, 55.56], [2.82, 5.71, 53.99], [1.71, 3.79, 52.44], [0.61, 5.7, 51.74], [1.71, 3.79, 49.93], [0.61, 5.7, 49.28], [2.82, 5.7, 47.79], [1.71, 3.79, 46.29], [0.61, 5.7, 45.64], [1.71, 3.79, 43.9], [0.61, 5.7, 43.24], [2.82, 5.7, 41.75], [1.71, 3.79, 40.26], [0.61, 5.7, 39.6], [1.71, 3.78, 37.86], [0.61, 5.7, 37.21], [2.79, 5.67, 35.72], [1.72, 3.81, 34.21], [0.61, 5.71, 33.55], [-1.6, 5.7, 56.26], [0.61, 1.88, 55.56], [2.82, 1.89, 53.99], [-1.6, 5.7, 52.44], [0.61, 1.88, 51.74], [-1.6, 5.7, 49.93], [0.61, 1.88, 49.28], [2.82, 1.88, 47.79], [-1.6, 5.7, 46.29], [0.61, 1.88, 45.64], [-1.6, 5.7, 43.9], [0.61, 1.88, 43.24], [2.82, 1.88, 41.75], [-1.6, 5.7, 40.26], [0.61, 1.88, 39.6], [-1.6, 5.71, 37.86], [0.61, 1.88, 37.2], [2.86, 1.88, 35.73], [-1.59, 5.68, 34.21], [0.62, 1.88, 33.64]], "largest_force_eV_per_A": 0.022}, "run_times": ["structure search with the learned potential PET-MAD and D3 (108 atoms): 99 s on 16 vCPUs (Intel Xeon).", "r²SCAN+rVV10 potentials and edges of a bulk crystal in our DFT code, 2 runs (5 to 6 atoms): 5 to 8 s each on 16 vCPUs (AMD EPYC).", "HSE06 band edges of a bulk crystal in our DFT code (6 atoms): 9 s on 16 vCPUs (AMD EPYC).", "HSE06 band edges of a bulk crystal in our DFT code (5 atoms): 29 s on 16 vCPUs (AMD EPYC).", "r²SCAN+rVV10 relaxation of a slab in our DFT code, 3 runs (48 to 108 atoms): 92 to 1,096 s each on 16 vCPUs (AMD EPYC).", "r²SCAN+rVV10 single point of a slab in our DFT code, 3 runs (48 to 108 atoms): 29 to 251 s each on 16 vCPUs (AMD EPYC)."]}